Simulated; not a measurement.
{"formula": "Bi6ZnO8(SO4)2", "space_group": "C2", "property": "infrared spectrum", "method": {"name": "r²SCAN, from the harmonic vibrations at Γ and the Born charges", "program": "dft", "known_error": "In our tests of r²SCAN on 200 measured infrared and Raman lines of 41 crystals, half of the frequencies were within 1.6% and nine in ten within 7%, soft ones worst, but no intensity was compared with a measurement."}, "notes": ["By symmetry, the optical modes are 35A + 37B, seen in both Raman and infrared spectra.", "Only a few kinds of bond are examined in naming a mode's motion, so it may also stretch others.", "The lines are at their harmonic, transverse frequencies. Stability away from Γ wasn't calculated. Intensities are areas, averaged over directions and for a mole of the formula as it's written. A relative one has the largest as 100. Brackets give the direction of the field that is absorbed. Only the main shares of the kinetic energy are given.", "r²SCAN can greatly overstate the polar distortion of a salt of Pb or Bi, and the frequencies and the static permittivity may then be well off.", "The values leave out spin–orbit coupling.", "The remaining notes are on the crystal's structure and ground state.", "With spin–orbit coupling a gap in r²SCAN is usually too narrow, so it needn't be nearer the real one than the gap without."], "structure": {"cell": {"a": 15.268, "b": 5.613, "c": 11.163, "beta": 130.96}, "sites": [["Bi", "4c", 0.0208, 0, 0.6933], ["Bi", "4c", 0.1546, 0.5049, 0.6464], ["Bi", "4c", 0.16, 0.5799, 0.9946], ["Zn", "2a", 0, 0.0087, 0], ["S", "4c", 0.1507, 0.4595, 0.2906], ["O", "2b", 0, 0.2734, 0.5], ["O", "2b", 0, 0.7549, 0.5], ["O", "4c", 0.0696, 0.4878, 0.3207], ["O", "4c", 0.0909, 0.9307, 0.9482], ["O", "4c", 0.1167, 0.2433, 0.1903], ["O", "4c", 0.1381, 0.6706, 0.199], ["O", "4c", 0.163, 0.7319, 0.8139], ["O", "4c", 0.1727, 0.2353, 0.8168], ["O", "4c", 0.2288, 0.9341, 0.5624]], "relaxed_in": "r²SCAN", "starting_structure": "a guess, made by putting other elements into another crystal's structure, and relaxing or resizing it with learned potentials"}, "values": {"infrared_active_lines": 72, "strongest_line_cm-1": 1060, "its_intensity_km_per_mol": 2809, "total_intensity_km_per_mol": 21155, "highest_polar_longitudinal_frequency_cm-1": 1191, "lines": [{"frequency_cm-1": 53, "symmetry": "B (⊥ b)", "relative_intensity": 1, "raman_active": true, "kinetic_energy": "O 59%, Bi 32%"}, {"frequency_cm-1": 56, "symmetry": "B (⊥ b)", "relative_intensity": 3, "raman_active": true, "kinetic_energy": "Bi 68%, O 28%"}, {"frequency_cm-1": 59, "symmetry": "B (⊥ b)", "relative_intensity": 0, "raman_active": true, "kinetic_energy": "Bi 84%"}, {"frequency_cm-1": 60, "symmetry": "A (∥ b)", "relative_intensity": 0, "raman_active": true, "kinetic_energy": "Bi 64%, Zn 16%, O 16%"}, {"frequency_cm-1": 67, "symmetry": "A (∥ b)", "relative_intensity": 2, "raman_active": true, "kinetic_energy": "O 72%, Bi 21%"}, {"frequency_cm-1": 68, "symmetry": "A (∥ b)", "relative_intensity": 4, "raman_active": true, "kinetic_energy": "Bi 74%, O 22%"}, {"frequency_cm-1": 74, "symmetry": "B (⊥ b)", "relative_intensity": 8, "raman_active": true, "kinetic_energy": "O 54%, Bi 32%"}, {"frequency_cm-1": 75, "symmetry": "A (∥ b)", "relative_intensity": 2, "raman_active": true, "kinetic_energy": "Bi 87%"}, {"frequency_cm-1": 84, "symmetry": "B (⊥ b)", "relative_intensity": 2, "raman_active": true, "kinetic_energy": "Bi 82%, O 17%"}, {"frequency_cm-1": 86, "symmetry": "A (∥ b)", "relative_intensity": 0, "raman_active": true, "kinetic_energy": "Bi 69%, O 21%"}, {"frequency_cm-1": 87, "symmetry": "B (⊥ b)", "relative_intensity": 1, "raman_active": true, "kinetic_energy": "Bi 45%, Zn 30%, O 20%"}, {"frequency_cm-1": 90, "symmetry": "A (∥ b)", "relative_intensity": 9, "raman_active": true, "kinetic_energy": "O 46%, Bi 39%"}, {"frequency_cm-1": 93, "symmetry": "B (⊥ b)", "relative_intensity": 21, "raman_active": true, "kinetic_energy": "O 53%, Bi 20%, S 16%"}, {"frequency_cm-1": 94, "symmetry": "B (⊥ b)", "relative_intensity": 1, "raman_active": true, "kinetic_energy": "O 70%, Bi 22%", "motion": "turns SO₄ groups"}, {"frequency_cm-1": 97, "symmetry": "A (∥ b)", "relative_intensity": 0, "raman_active": true, "kinetic_energy": "Bi 68%, O 22%"}, {"frequency_cm-1": 98, "symmetry": "A (∥ b)", "relative_intensity": 0, "raman_active": true, "kinetic_energy": "O 70%, S 15%"}, {"frequency_cm-1": 106, "symmetry": "B (⊥ b)", "relative_intensity": 2, "raman_active": true, "kinetic_energy": "Bi 74%, O 22%"}, {"frequency_cm-1": 111, "symmetry": "A (∥ b)", "relative_intensity": 0, "raman_active": true, "kinetic_energy": "O 66%, Bi 19%"}, {"frequency_cm-1": 114, "symmetry": "B (⊥ b)", "relative_intensity": 0, "raman_active": true, "kinetic_energy": "O 46%, Bi 45%"}, {"frequency_cm-1": 125, "symmetry": "A (∥ b)", "relative_intensity": 0, "raman_active": true, "kinetic_energy": "O 37%, Bi 35%, Zn 26%"}, {"frequency_cm-1": 128, "symmetry": "A (∥ b)", "relative_intensity": 1, "raman_active": true, "kinetic_energy": "Bi 62%, O 35%"}, {"frequency_cm-1": 134, "symmetry": "B (⊥ b)", "relative_intensity": 23, "raman_active": true, "kinetic_energy": "O 71%"}, {"frequency_cm-1": 135, "symmetry": "B (⊥ b)", "relative_intensity": 0, "raman_active": true, "kinetic_energy": "Bi 87%"}, {"frequency_cm-1": 147, "symmetry": "A (∥ b)", "relative_intensity": 2, "raman_active": true, "kinetic_energy": "Bi 44%, O 32%"}, {"frequency_cm-1": 150, "symmetry": "A (∥ b)", "relative_intensity": 0, "raman_active": true, "kinetic_energy": "Bi 54%, O 40%"}, {"frequency_cm-1": 151, "symmetry": "B (⊥ b)", "relative_intensity": 1, "raman_active": true, "kinetic_energy": "Bi 77%, O 23%"}, {"frequency_cm-1": 162, "symmetry": "A (∥ b)", "relative_intensity": 3, "raman_active": true, "kinetic_energy": "Bi 56%, O 27%"}, {"frequency_cm-1": 168, "symmetry": "B (⊥ b)", "relative_intensity": 11, "raman_active": true, "kinetic_energy": "O 49%, Zn 39%"}, {"frequency_cm-1": 170, "symmetry": "A (∥ b)", "relative_intensity": 0, "raman_active": true, "kinetic_energy": "Bi 68%, O 27%"}, {"frequency_cm-1": 187, "symmetry": "B (⊥ b)", "relative_intensity": 6, "raman_active": true, "kinetic_energy": "O 46%, Zn 44%"}, {"frequency_cm-1": 220, "symmetry": "A (∥ b)", "relative_intensity": 0, "raman_active": true, "kinetic_energy": "O 83%, Bi 15%"}, {"frequency_cm-1": 229, "symmetry": "B (⊥ b)", "relative_intensity": 20, "raman_active": true, "kinetic_energy": "O 78%, Bi 21%"}, {"frequency_cm-1": 251, "symmetry": "B (⊥ b)", "relative_intensity": 4, "raman_active": true, "kinetic_energy": "O 93%"}, {"frequency_cm-1": 260, "symmetry": "B (⊥ b)", "relative_intensity": 25, "raman_active": true, "kinetic_energy": "O 88%"}, {"frequency_cm-1": 263, "symmetry": "A (∥ b)", "relative_intensity": 14, "raman_active": true, "kinetic_energy": "O 90%"}, {"frequency_cm-1": 285, "symmetry": "A (∥ b)", "relative_intensity": 3, "raman_active": true, "kinetic_energy": "O 97%"}, {"frequency_cm-1": 300, "symmetry": "B (⊥ b)", "relative_intensity": 4, "raman_active": true, "kinetic_energy": "O 82%"}, {"frequency_cm-1": 301, "symmetry": "A (∥ b)", "relative_intensity": 66, "raman_active": true, "kinetic_energy": "O 88%"}, {"frequency_cm-1": 326, "symmetry": "B (⊥ b)", "relative_intensity": 35, "raman_active": true, "kinetic_energy": "O 93%"}, {"frequency_cm-1": 342, "symmetry": "B (⊥ b)", "relative_intensity": 30, "raman_active": true, "kinetic_energy": "O 93%"}, {"frequency_cm-1": 396, "symmetry": "A (∥ b)", "relative_intensity": 30, "raman_active": true, "kinetic_energy": "O 98%"}, {"frequency_cm-1": 408, "symmetry": "A (∥ b)", "relative_intensity": 10, "raman_active": true, "kinetic_energy": "O 98%"}, {"frequency_cm-1": 416, "symmetry": "B (⊥ b)", "relative_intensity": 13, "raman_active": true, "kinetic_energy": "O 98%"}, {"frequency_cm-1": 420, "symmetry": "B (⊥ b)", "relative_intensity": 15, "raman_active": true, "kinetic_energy": "O 95%"}, {"frequency_cm-1": 423, "symmetry": "A (∥ b)", "relative_intensity": 7, "raman_active": true, "kinetic_energy": "O 99%", "motion": "bends SO₄ groups"}, {"frequency_cm-1": 436, "symmetry": "B (⊥ b)", "relative_intensity": 5, "raman_active": true, "kinetic_energy": "O 97%"}, {"frequency_cm-1": 437, "symmetry": "A (∥ b)", "relative_intensity": 0, "raman_active": true, "kinetic_energy": "O 100%", "motion": "bends SO₄ groups"}, {"frequency_cm-1": 439, "symmetry": "B (⊥ b)", "relative_intensity": 3, "raman_active": true, "kinetic_energy": "O 99%", "motion": "bends SO₄ groups"}, {"frequency_cm-1": 447, "symmetry": "B (⊥ b)", "relative_intensity": 3, "raman_active": true, "kinetic_energy": "O 98%"}, {"frequency_cm-1": 457, "symmetry": "A (∥ b)", "relative_intensity": 0, "raman_active": true, "kinetic_energy": "O 99%"}, {"frequency_cm-1": 465, "symmetry": "A (∥ b)", "relative_intensity": 0, "raman_active": true, "kinetic_energy": "O 99%"}, {"frequency_cm-1": 522, "symmetry": "B (⊥ b)", "relative_intensity": 39, "raman_active": true, "kinetic_energy": "O 94%"}, {"frequency_cm-1": 527, "symmetry": "A (∥ b)", "relative_intensity": 2, "raman_active": true, "kinetic_energy": "O 95%"}, {"frequency_cm-1": 530, "symmetry": "B (⊥ b)", "relative_intensity": 28, "raman_active": true, "kinetic_energy": "O 95%"}, {"frequency_cm-1": 544, "symmetry": "A (∥ b)", "relative_intensity": 3, "raman_active": true, "kinetic_energy": "O 96%"}, {"frequency_cm-1": 570, "symmetry": "B (⊥ b)", "relative_intensity": 12, "raman_active": true, "kinetic_energy": "O 95%"}, {"frequency_cm-1": 586, "symmetry": "A (∥ b)", "relative_intensity": 2, "raman_active": true, "kinetic_energy": "O 76%, S 24%", "motion": "bends SO₄ groups"}, {"frequency_cm-1": 586, "symmetry": "B (⊥ b)", "relative_intensity": 3, "raman_active": true, "kinetic_energy": "O 77%, S 23%", "motion": "bends SO₄ groups"}, {"frequency_cm-1": 594, "symmetry": "B (⊥ b)", "relative_intensity": 2, "raman_active": true, "kinetic_energy": "O 79%, S 21%", "motion": "bends SO₄ groups"}, {"frequency_cm-1": 598, "symmetry": "A (∥ b)", "relative_intensity": 0, "raman_active": true, "kinetic_energy": "O 84%, S 16%", "motion": "bends SO₄ groups"}, {"frequency_cm-1": 610, "symmetry": "A (∥ b)", "relative_intensity": 3, "raman_active": true, "kinetic_energy": "O 77%, S 23%", "motion": "bends SO₄ groups"}, {"frequency_cm-1": 615, "symmetry": "B (⊥ b)", "relative_intensity": 0, "raman_active": true, "kinetic_energy": "O 77%, S 22%", "motion": "bends SO₄ groups"}, {"frequency_cm-1": 636, "symmetry": "A (∥ b)", "relative_intensity": 5, "raman_active": true, "kinetic_energy": "O 94%"}, {"frequency_cm-1": 651, "symmetry": "B (⊥ b)", "relative_intensity": 4, "raman_active": true, "kinetic_energy": "O 88%", "motion": "stretches Zn–O"}, {"frequency_cm-1": 972, "symmetry": "B (⊥ b)", "relative_intensity": 3, "raman_active": true, "kinetic_energy": "O 98%", "motion": "stretches S–O symmetrically"}, {"frequency_cm-1": 976, "symmetry": "A (∥ b)", "relative_intensity": 0, "raman_active": true, "kinetic_energy": "O 99%", "motion": "stretches S–O symmetrically"}, {"frequency_cm-1": 1030, "symmetry": "B (⊥ b)", "relative_intensity": 3, "raman_active": true, "kinetic_energy": "O 57%, S 43%", "motion": "stretches S–O antisymmetrically"}, {"frequency_cm-1": 1041, "symmetry": "A (∥ b)", "relative_intensity": 59, "raman_active": true, "kinetic_energy": "O 57%, S 43%", "motion": "stretches S–O antisymmetrically"}, {"frequency_cm-1": 1060, "symmetry": "B (⊥ b)", "relative_intensity": 100, "raman_active": true, "kinetic_energy": "O 56%, S 44%", "motion": "stretches S–O antisymmetrically"}, {"frequency_cm-1": 1067, "symmetry": "A (∥ b)", "relative_intensity": 10, "raman_active": true, "kinetic_energy": "O 57%, S 43%", "motion": "stretches S–O antisymmetrically"}, {"frequency_cm-1": 1155, "symmetry": "B (⊥ b)", "relative_intensity": 77, "raman_active": true, "kinetic_energy": "O 57%, S 43%", "motion": "stretches S–O antisymmetrically"}, {"frequency_cm-1": 1165, "symmetry": "A (∥ b)", "relative_intensity": 0, "raman_active": true, "kinetic_energy": "O 55%, S 45%", "motion": "stretches S–O antisymmetrically"}]}, "ground_state": {"method": "r²SCAN", "program": "dft", "energy_above_hull_meV_per_atom": 0, "magnetic_order": "none"}, "notes_on_the_results": {"notes": ["The Born charges, as means over directions and each element's atoms, are 4.07 for Bi, 2.47 for Zn, 4.11 for S and −2.19 for O. A line's dipole needn't follow from the mean Born charges, since their principal values run from 3.00 to 5.29 for Bi, from 3.30 to 5.00 for S and from −3.39 to −1.10 for O.", "The remaining notes are on the crystal's structure and ground state.", "Without spin–orbit coupling, a wide gap in r²SCAN of an oxide of Bi is typically within about 10% of the measured edge of absorption."]}, "run_times": {"this_property": ["r²SCAN DFPT Γ-point phonons, permittivity and Born charges with their ground state (25 atoms, 24 k-points, further k-points of its own for the field's response): 1.9 min on 16 vCPUs (Intel Xeon).", "r²SCAN DFPT Γ-point phonons with their ground state (25 atoms, 108 k-points): 4.5 min on 16 vCPUs (Intel Xeon).", "Together these used 1.7 vCPU-hours."]}}